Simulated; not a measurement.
{"formula": "Fr3AuSi4", "space_group": "Pmmn", "property": "relaxed structure and formation energy", "method": {"name": "r²SCAN", "program": "dft", "known_error": "On alloys and other crystals with few anions or none in our tests, it missed measured formation enthalpies by 0.05 eV per atom and volumes by 1.5% on average."}, "notes": ["A learned potential took the relaxation's first steps, and DFT finished it. No distortion of lower symmetry was looked for, except any that an order of spins or orbitals brings, so the crystal may be unstable against one.", "The values with spin–orbit coupling rest on a further run, with no atom moved. All the others leave it out.", "The hull is built from a list of measured and predicted phases of these elements, in the same method. Most of those were relaxed by a learned potential and then loosely by DFT, which in a few left the potential's cell as it was.", "A label such as Fr1 counts that element's sites, in the structure's order.", "Our list of phases has no other structure of this formula, so none was compared.", "Nearly all the compounds of Fr from which the hull is built are copies of like elements' compounds, so a missing competing phase is likelier than usual.", "Francium has no stable isotope, so this crystal is radioactive.", "In an intermetallic compound, boride, carbide or silicide of a transition metal, the gap in r²SCAN can be too wide as well as too narrow."], "structure": {"origin_choice": 2, "cell": {"a": 7.43, "b": 13.386, "c": 5.971}, "sites": [["Fr", "2a", 0.25, 0.25, 0.0749], ["Fr", "4e", 0.25, 0.0191, 0.6476], ["Au", "2b", 0.25, 0.75, 0.7932], ["Si", "4e", 0.25, 0.6546, 0.1593], ["Si", "4f", 0.5793, 0.25, 0.5755]], "relaxed_in": "r²SCAN", "before_relaxation": {"source": "a guess, made by putting other elements into another crystal's structure, with its cell estimated from like compounds, by learned potentials and a fit to DFT's volumes", "space_group": "Pmmn", "origin_choice": 2, "cell": {"a": 7.327, "b": 13.29, "c": 6.085}, "sites": [["Fr", "2a", 0.25, 0.25, 0.0692], ["Fr", "4e", 0.25, 0.0192, 0.6571], ["Au", "2b", 0.25, 0.75, 0.8062], ["Si", "4e", 0.25, 0.6521, 0.1716], ["Si", "4f", 0.5748, 0.25, 0.5641]]}}, "values": {"formation_energy_eV_per_atom": -0.179, "energy_above_hull_meV_per_atom": 0, "band_gap_eV": 1.04, "gap_is_direct": false, "least_direct_gap_eV": 1.16, "density_g_per_cm3": 5.47, "volume_Å3_per_atom": 37.12, "magnetic_order": "none", "formation_energy_with_spin_orbit_eV_per_atom": -0.187, "band_gap_with_spin_orbit_eV": 0.96, "least_direct_gap_with_spin_orbit_eV": 1.08, "dimensions_of_bonding": 3, "is_polar": false, "nearest_neighbours_Å": {"Si–Si": 2.4, "Au–Si": 2.53, "Fr–Au": 3.71}, "neighbours": {"Fr1": "2 Au at 3.80 Å, 8 Si (4 at 3.86 and 4 at 4.17 Å) and 4 Fr (2 at 4.01 and 2 at 4.61 Å)", "Fr2": "1 Au at 3.71 Å, 8 Si at 3.73 to 4.29 Å and 4 Fr (1 at 4.01, 2 at 4.14 and 1 at 4.61 Å)", "Au": "4 Si (2 at 2.53 and 2 at 2.54 Å) and 4 Fr (2 at 3.71 and 2 at 3.80 Å)", "Si1": "3 Si (2 at 2.40 and 1 at 2.55 Å), 1 Au at 2.53 Å and 6 Fr at 3.73 to 4.29 Å [1 more Au at 3.99 Å]", "Si2": "3 Si (2 at 2.40 and 1 at 2.54 Å), 1 Au at 2.54 Å and 6 Fr (2 at 3.86, 2 at 3.97 and 2 at 4.04 Å) [1 more Au at 3.98 Å]"}, "lowest_mixture_of_other_formulas": [{"formula": "FrSi", "space_group": "P-43n", "share_of_atoms": 0.607, "formation_energy_eV_per_atom": -0.098, "structure_is_by_analogy": true}, {"formula": "Fr4Au7Si2", "space_group": "R-3m", "share_of_atoms": 0.232, "formation_energy_eV_per_atom": -0.327, "structure_is_by_analogy": true}, {"formula": "Si", "share_of_atoms": 0.161}], "energy_above_that_mixture_meV_per_atom": -44}, "notes_on_the_results": {"notes": ["The formation energy is relative to bcc Fr (a calculated form, as the solid has never been made), fcc Au and diamond Si.", "The relaxed crystal is itself among the listed phases, one built by analogy with a form of Cs₃AuGe₄.", "No moments survive from a start with parallel spins.", "The band gap is indirect, from a point near k = (0.25, 0, 0) to the zone-boundary point k = (0.5, 0.5, 0). The least direct gap lies at a point near k = (0.36, 0.44, 0). Here k is in the reciprocal axes of the conventional cell."]}, "run_times": {"relaxation_and_ground_state": ["The learned potential PET-MAD, first guess at the structure, which DFT may not use (16 atoms): 11 s on 4 vCPUs (AMD EPYC).", "r²SCAN single point, 2 runs (16 atoms): 28 s (12 k-points) and 93 s (18 k-points, spin-polarised) on 4 vCPUs (Intel Xeon).", "r²SCAN relaxation (16 atoms, 18 k-points, 8 steps): 3.4 min on 4 vCPUs (Intel Xeon).", "r²SCAN relaxation (16 atoms, 105 k-points, 2 steps): 78 s on 16 vCPUs (Intel Xeon).", "r²SCAN single point with band energies (16 atoms, 18 k-points, bands at 38 k-points): 31 s on 16 vCPUs (Intel Xeon).", "r²SCAN single point with band energies, 3 runs (16 atoms, 18 k-points): from 57 s (bands at 17 k-points) to 65 s (bands at 20 k-points) on 4 vCPUs (Intel Xeon), summing to 3.0 min.", "r²SCAN+SOC single point with band energies (16 atoms, 12 k-points, bands at 14 k-points): 2.1 min on 16 vCPUs (Intel Xeon).", "Together these used 97 vCPU-minutes."]}}